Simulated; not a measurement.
{"film": "amorphous Ga–Zn oxide (Ga:Zn = 5:1)", "defect": "an added H₂ molecule", "series": "H₂ molecules in amorphous Ga–Zn oxide (Ga:Zn = 5:1), from site to site", "method": "Plane-wave PAW DFT in our DFT code, at the one k-point (¼, ¼, ¼) and at the film's own fixed lattice. r²SCAN found the structures, with the middle of a smooth cutoff at 330 eV in the searches and then at 540 eV. HSE06, DD-PBE0 and HISS are single points at those structures, at 510 eV. DD-PBE0 has 1/ε∞ = 0.309 of exact exchange, by the film's calculated ε∞, and HISS is a double range-separated hybrid. An even number of electrons was relaxed without spin, and then tested for a lower magnetic state in r²SCAN, but in the hybrids only at saddles with a narrow gap. \"HSE06, relaxed\" is no single point, but has each structure converged again in HSE06. At each charge DFT relaxed starting structures about the site, and for a full shell that stayed there a learned potential proposed more. The lowest form at the site was taken, which needn't be the lowest in the cell. Where hops were searched, it then settled, step by step, into any lower minimum that it reaches with its electrons kept, either over less than 0.2 eV or, if that minimum is no hop away, by a way no higher than its lowest hop. Values are for the settled form unless they say otherwise. Only intact H₂ was searched, and a split pair may lie lower. Its turning is treated as a harmonic vibration, which is crude in a wide void. A hop moves an O or H by over 1.5 Å to another site, or changes what an H is bonded to. It keeps any trapped electrons at every minimum and saddle on its way, and in r²SCAN has a barrier back of at least 0.15 eV. Its barrier is r²SCAN's highest saddle over the start, with no zero-point energy or correction for images. Where it has several, those within 0.1 eV of that one were tested too, and some lower ones, as where its prefactor is large. Its rate adds the waiting time over any of them that lengthens the wait by a quarter or more in some method. An untested one may still be the slowest. A rate is along that one way, and counts no time in any minimum but the start. A hop's end may fall further. A single hop may be undone, so these aren't the activation energies of diffusion. Climbing-image nudged elastic bands (NEBs) ran towards the likeliest neighbouring minima. A saddle was sought at each hump, and any that converged was relaxed down both sides, until saddles, or NEBs with no hump, joined the two ends, or a few rounds had run. The lowest hops found are given, with each sort of end in turn. Rates are from harmonic transition-state theory with quantum modes and no thermal expansion, times Skodje and Truhlar's tunnelling factor for a parabolic barrier. A prefactor is one saddle's rate divided by exp(−barrier/kT), so it includes the zero-point energy, which the barrier leaves out. Every method's rate has r²SCAN's prefactor, in which any other mode within 15 cm⁻¹ of zero counts as 15. The modes are the whole cell's, at the lower cutoff. Structures and charges are r²SCAN's. In, Ga and Zn count as bonded to O within 2.65, 2.35 and 2.5 Å, and to H within 2.45, 2.2 and 2.25. A bond to O is broken or made if it passes that by 0.15 Å on both sides. Coordinates are in Å from the O, the vacant site, the H or the middle of two H.", "film's_making": "The film is modelled by 8 cubic, periodic and stoichiometric cells of 174 atoms, with no surface and no hydrogen of their own. A learned potential cooled each from a melt, at 10 K/ps from 1,900 to 700 K, at no pressure. r²SCAN relaxed the cells to zero pressure, though a cube keeps a shear stress of about 1 GPa, and aged them: it put a vacancy (neutral, and +2) or a proton at each O, or a hydride beside each metal atom, relaxed, undid that and relaxed again, and kept any form that was over 0.04 eV lower with no O–O or metal–metal bond. A wider search can still find lower ones. A sputtered or ALD film isn't made so, and its structure may differ.", "known_errors": "At 34 sites r²SCAN's search was repeated with twice the effort and another seed. Of their 50 lowest barriers, 37 stayed within 0.05 eV. The rest moved by a median of 24%, and three several-fold, mostly as the defect began in another form. At the full cutoff and with opposite finite differences, 12 hops' r²SCAN prefactors moved by 0.08 of a decade (root mean square; 20%), but the harmonic approximation itself wasn't tested. Converged again in cells eight times as large, in r²SCAN at the lower cutoff, 61 barriers moved by 0.10 eV (root mean square; 12% of their mean), and most where the defect rearranges the film widely. Nine more had saddles whose filled level lay over r²SCAN's conduction edge or within 0.3 eV of it, and at least four of those ionised. Even with their electrons kept at the defect, the nine fell by 25% on average (17% in HSE06 at those structures), and two by over 75%. At the same structures, 31 r²SCAN barriers differed in VASP by 0.05 eV (root mean square; 6%). Against the RPA at the same structures, 36 barriers of defects with H were on average 12% lower in r²SCAN, and 7 to 8% in HSE06 and DD-PBE0, while HISS's scattered by 12%. For 24 of bare vacancies, the root mean square difference was 5% in HSE06 and DD-PBE0, 10% in r²SCAN and 14% in HISS.", "lab_check": "We found no measured barrier or rate that is known to be this defect's, so these values are unchecked. Models of films' anneals and transistors' drift that were built on like calculations have missed their tests against measurements.", "cell": {"atoms": "Ga60 Zn12 O102", "side_Å": 12.86, "film's_density_g/cm³": 5.2}, "site": "cell 7, site 150, an O that was chosen beside its cell's widest void", "charges": [{"charge": "0", "start": {"hydrogen_is": "H₂", "hydrogen": [{"nearest_O_Å": 2.466, "other_H_Å": 0.742, "Bader_charge_e": 0.0}, {"nearest_O_Å": 2.409, "other_H_Å": 0.742, "Bader_charge_e": 0.0}]}, "search": "33 relaxations at neighbouring places, 35 NEBs and 39 saddles", "hops": [{"hop": "H₂ moves to another place", "saddles_on_the_way": 1, "H_moves_Å": [4.65, 4.29], "film's_change": {"furthest_move": "O by 0.44 Å"}, "saddle": {"its_unstable_mode_moves_most": "H", "hydrogen": [{"nearest_O_Å": 1.89, "its_metals": "Ga at 2.14 Å (4 O)", "other_H_Å": 0.743, "Bader_charge_e": 0.01}, {"nearest_O_Å": 1.994, "other_H_Å": 0.743, "Bader_charge_e": -0.03}], "atoms_within_3.5_Å_of_the_moving_H_xyz": "H 0.00 0.00 0.00; H -0.07 0.73 -0.14; O -0.12 -1.16 1.49; Ga 1.07 0.13 1.84; O -2.06 -0.06 -0.94; O 0.10 1.82 -1.80; O 1.83 1.54 0.93; Ga 1.68 1.84 -0.92; Ga -0.97 0.44 -2.52; Ga 0.18 -2.83 0.92; Ga -2.65 -1.44 0.09; O 2.67 0.42 -1.67; O 0.41 -0.84 -3.04; O 0.13 1.20 3.07; O -1.59 -2.97 0.17", "imaginary_wavenumber_cm⁻¹": 426}, "end": {"hydrogen_is": "H₂", "hydrogen": [{"nearest_O_Å": 2.217, "other_H_Å": 0.744, "Bader_charge_e": -0.03}, {"nearest_O_Å": 2.066, "other_H_Å": 0.744, "Bader_charge_e": 0.0}]}, "end_over_the_start_eV": {"r²SCAN": 0.35, "HSE06": 0.34, "DD-PBE0": 0.34, "HISS": 0.32, "HSE06, relaxed": 0.35}, "barrier_eV": {"r²SCAN": 1.13, "HSE06": 1.11, "DD-PBE0": 1.13, "HISS": 1.17, "HSE06, relaxed": 1.12}, "barrier's_range_across_methods": {"eV": 0.05, "percent_of_their_mean": 5}, "zero-point_change_eV": 0.06, "rates": {"100 °C": {"prefactor_THz": 0.13, "log10_of_the_rate_per_second": {"r²SCAN": -4.2, "HSE06": -3.9, "DD-PBE0": -4.1, "HISS": -4.7, "HSE06, relaxed": -4.0}, "range_in_decades": 0.7, "H's_rate_over_D's": 1.0}, "250 °C": {"prefactor_THz": 0.17, "log10_of_the_rate_per_second": {"r²SCAN": 0.3, "HSE06": 0.5, "DD-PBE0": 0.3, "HISS": 0.0, "HSE06, relaxed": 0.4}, "range_in_decades": 0.5, "H's_rate_over_D's": 1.2}, "400 °C": {"prefactor_THz": 0.19, "log10_of_the_rate_per_second": {"r²SCAN": 2.8, "HSE06": 2.9, "DD-PBE0": 2.8, "HISS": 2.5, "HSE06, relaxed": 2.9}, "range_in_decades": 0.4, "H's_rate_over_D's": 1.3}}}, {"hop": "H₂ moves to another place", "saddles_on_the_way": 1, "H_moves_Å": [5.54, 5.74], "film's_change": {"furthest_move": "O by 0.34 Å"}, "saddle": {"its_unstable_mode_moves_most": "H", "hydrogen": [{"nearest_O_Å": 1.994, "its_metals": "Ga at 2.00 Å (4 O)", "other_H_Å": 0.751, "Bader_charge_e": -0.07}, {"nearest_O_Å": 1.929, "its_metals": "Ga at 2.18 Å (4 O)", "other_H_Å": 0.751, "Bader_charge_e": 0.05}], "atoms_within_3.5_Å_of_the_moving_H_xyz": "H 0.00 0.00 0.00; H -0.25 0.11 0.70; O -0.89 -1.23 -1.18; O -0.92 1.88 -0.49; Ga 1.56 -0.08 1.53; Ga -0.61 -2.13 0.43; O 1.06 -1.86 1.25; Ga -2.23 0.65 -1.11; O 0.42 1.14 2.27; O 2.63 0.88 0.39; Ga -0.14 2.55 1.20; O -2.03 -1.95 1.59; Ga -0.06 -1.85 -2.66; O 2.51 -1.28 -1.78", "imaginary_wavenumber_cm⁻¹": 387}, "end": {"hydrogen_is": "H₂", "hydrogen": [{"nearest_O_Å": 2.448, "other_H_Å": 0.743, "Bader_charge_e": -0.02}, {"nearest_O_Å": 2.249, "other_H_Å": 0.743, "Bader_charge_e": 0.01}]}, "end_over_the_start_eV": {"r²SCAN": 0.1, "HSE06": 0.08, "DD-PBE0": 0.06, "HISS": 0.03, "HSE06, relaxed": 0.08}, "barrier_eV": {"r²SCAN": 1.17, "HSE06": 1.1, "DD-PBE0": 1.08, "HISS": 1.05, "HSE06, relaxed": 1.11}, "barrier's_range_across_methods": {"eV": 0.12, "percent_of_their_mean": 11}, "zero-point_change_eV": 0.11, "rates": {"100 °C": {"prefactor_THz": 0.045, "log10_of_the_rate_per_second": {"r²SCAN": -5.1, "HSE06": -4.2, "DD-PBE0": -3.9, "HISS": -3.5, "HSE06, relaxed": -4.3}, "range_in_decades": 1.6, "H's_rate_over_D's": 0.9}, "250 °C": {"prefactor_THz": 0.079, "log10_of_the_rate_per_second": {"r²SCAN": -0.3, "HSE06": 0.3, "DD-PBE0": 0.5, "HISS": 0.8, "HSE06, relaxed": 0.2}, "range_in_decades": 1.1, "H's_rate_over_D's": 1.1}, "400 °C": {"prefactor_THz": 0.099, "log10_of_the_rate_per_second": {"r²SCAN": 2.3, "HSE06": 2.7, "DD-PBE0": 2.9, "HISS": 3.1, "HSE06, relaxed": 2.7}, "range_in_decades": 0.9, "H's_rate_over_D's": 1.2}}}, {"hop": "from H₂ to one H on metal and a hydroxyl", "saddles_on_the_way": 1, "at_the_highest": "a rearrangement on the way", "H_moves_Å": [1.68, 1.28], "film's_change": {"furthest_move": "O by 1.45 Å", "move_over_0.5_Å": "4 O and 1 Ga", "bonds_broken": "4 Ga–O", "bonds_made": "1 Zn–O"}, "saddle": {"its_unstable_mode_moves_most": "O", "hydrogen": [{"nearest_O_Å": 2.394, "its_metals": "Ga at 1.61 Å (4 O)", "other_H_Å": 1.51, "Bader_charge_e": -0.43}, {"nearest_O_Å": 0.99, "next_O_Å": 2.67, "between_those_O_Å": 2.75, "nearest_O's_metals": "Ga at 1.87 Å (4 O), Ga at 1.90 Å (4 O)", "other_H_Å": 1.51, "Bader_charge_e": 0.59}], "moving_O's_metals": "Ga at 1.80 Å (4 O), Ga at 1.82 Å (5 O)", "atoms_within_3.5_Å_of_the_moving_O_xyz": "O 0.00 0.00 0.00; Ga 0.27 0.96 1.50; Ga -1.25 -0.96 -0.90; H 1.89 1.57 -0.92; Ga 0.49 2.20 -1.41; O -2.62 0.48 -0.24; O 0.02 -2.61 -0.96; O 0.47 2.72 0.74; O 1.42 -0.05 2.50; O -1.22 -0.64 -2.74; Ga 2.43 -1.29 1.67; O -1.36 2.82 -1.30; O -2.65 -2.15 -0.54", "imaginary_wavenumber_cm⁻¹": 98}, "end": {"hydrogen_is": "one H on metal and a hydroxyl", "hydrogen": [{"nearest_O_Å": 2.422, "its_metals": "Ga at 1.54 Å (3 O)", "other_H_Å": 2.893, "Bader_charge_e": -0.37}, {"nearest_O_Å": 0.972, "next_O_Å": 2.23, "between_those_O_Å": 2.61, "nearest_O's_metals": "Ga at 1.91 Å (4 O), Ga at 1.92 Å (4 O)", "other_H_Å": 2.893, "Bader_charge_e": 0.6}]}, "end_over_the_start_eV": {"r²SCAN": 0.9, "HSE06": 0.82, "DD-PBE0": 0.79, "HISS": 0.78, "HSE06, relaxed": 0.82}, "barrier_eV": {"r²SCAN": 1.23, "HSE06": 1.15, "DD-PBE0": 1.13, "HISS": 1.14, "HSE06, relaxed": 1.16}, "barrier's_range_across_methods": {"eV": 0.09, "percent_of_their_mean": 8}, "zero-point_change_eV": 0.1, "rates": {"100 °C": {"prefactor_THz": 0.081, "log10_of_the_rate_per_second": {"r²SCAN": -5.7, "HSE06": -4.6, "DD-PBE0": -4.4, "HISS": -4.5, "HSE06, relaxed": -4.7}, "range_in_decades": 1.3, "H's_rate_over_D's": 0.7}, "250 °C": {"prefactor_THz": 0.14, "log10_of_the_rate_per_second": {"r²SCAN": -0.7, "HSE06": 0.1, "DD-PBE0": 0.2, "HISS": 0.2, "HSE06, relaxed": 0.0}, "range_in_decades": 0.9, "H's_rate_over_D's": 0.9}, "400 °C": {"prefactor_THz": 0.17, "log10_of_the_rate_per_second": {"r²SCAN": 2.0, "HSE06": 2.6, "DD-PBE0": 2.8, "HISS": 2.7, "HSE06, relaxed": 2.6}, "range_in_decades": 0.7, "H's_rate_over_D's": 1.0}}}]}], "note_on_the_runs": "A run of rough relaxations has up to four, with the time of all and the steps of the longest.", "run_times": ["rough r²SCAN relaxations of a search, in our DFT code, 9 runs (176 atoms): 366 to 975 s each on 4 vCPUs (AMD EPYC, Intel Xeon).", "rough r²SCAN bands, with their saddles and descents, in our DFT code, 35 runs (176 atoms): 384 to 4,037 s each on 4 vCPUs (AMD EPYC, Intel Xeon).", "r²SCAN saddle search and single point, in our DFT code, 3 runs (176 atoms): 314 to 512 s each on 8 vCPUs (Intel Xeon).", "single points in HSE06, DD-PBE0, HISS, with the search for lower states, in our DFT code, 6 runs (176 atoms): 38 to 54 s each on one H100.", "HSE06 saddle search and single point, in our DFT code, 3 runs (176 atoms): 27 to 30 s each on one H100.", "r²SCAN relaxation and single point, in our DFT code, 3 runs (176 atoms): 224 to 469 s each on 8 vCPUs (AMD EPYC, Intel Xeon).", "HSE06 relaxation and single point, in our DFT code, 3 runs (176 atoms): 27 to 32 s each on one H100.", "the whole cell's rough r²SCAN force constants, by finite differences, in our DFT code, 4 runs (176 atoms): 177 to 208 s each on one H100."]}